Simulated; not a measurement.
{"property": "nucleation of a metal on a surface: a small cluster, flat against heaped", "metal": "Zn", "atoms": 6, "substrate": "bare RuO₂(110)", "series": ["Zn clusters on bare RuO₂(110), by the number of atoms", "Clusters of 6 atoms on bare RuO₂(110), by the metal", "Clusters of 6 Zn atoms, by the substrate"], "slab": "The slab was cut from the bulk crystal, with 3 trilayers. The lowest is held at the bulk's places. Its cell has 108 atoms. This slab's lowest state is magnetic in r²SCAN+rVV10, and more weakly so in RPBE, which wasn't checked against a measurement.", "method": "Plane-wave PAW DFT, with a dipole correction, a 3×3 k-mesh and 0.15 eV of Gaussian smearing, from which the energies are extrapolated to none. PBEsol (cutoff 510 eV) chose the structures. r²SCAN+rVV10 (570 eV) and RPBE (510 eV) relaxed those again wherever they give a value, with no wider search. All are on r²SCAN+rVV10's lattice. In the DFT code each final energy had a search for lower electronic states with collinear spins, which doesn't try every magnetic order. There is no spin–orbit, zero-point or thermal term, and no vibrations were calculated. The free atom is in each method's lowest state, which needn't be the real atom's.", "search": "The learned potentials PET-MAD-S v1.6.0 and PET-OMat-S v1.0.0 (with D3) and a third one relaxed 490 random, grown and altered starts, and any that split or came within 4.3 Å of its periodic image was dropped. PBEsol at 450 eV on a 2×2 k-mesh shifted off Γ began to relax 21 of their low structures, and went on with 6, of which 4 had the full settings. A potential also chose some of the relaxations' steps, but every structure here ends on DFT's own forces (at most 0.06 eV/Å, or 0.08 in the other relaxed methods).", "definitions": "A cluster is heaped if an atom sits on top of others, or stands over 1.2 Å above one and clearly further from the slab, so an upright one counts. Any other is called flat, and can be tilted, puckered or even three-dimensional. Either may be a saddle. One under which a bond of the slab has parted counts apart, as reacted. Reactions, alloying and defects weren't searched for. But for their difference, the energies are of the lower of flat and heaped, and a positive binding is a gain.", "known_errors": "This method missed our own marks against measurements. In r²SCAN+rVV10, dimers' binding on metals had a median error of 47% (0.09 eV; always guessing the measured median gives 34%), too strong in 6 of 14, with the right sign in 10 of 11 changes over 0.1 eV. Lone atoms' binding, nearly all on metals, had a median error of 26% (0.53 eV; always guessing the measured median gives 15%), too strong in 21 of 26, with the right sign in 48 of 62 changes over 0.1 eV. Whether the flat cluster of six is the lower gave the observed wetting in 50 of 59 pairs, and wrongly said 'wets' in 9 and 'does not wet' in 0, while guessing that metals alone are wetted gets 50. No nitride, silica or passivated face was among these. A search of twice the effort from another seed, on 25 random pairs of this sort, ended over 0.1 eV lower for 8 of 129 structures and as much higher for 1 (by at most 1.2 eV, or 11% of that one's binding against free atoms). It found 6 forms that the first hadn't, and missed 3. With a denser mesh (and a metal one layer thicker) or a wider sheet, the binding per atom of 12 clusters of four against free atoms moved by at most 0.09 eV (2%). Heaped less flat moved by at most 0.11 eV (10% of its mean size), but for one case whose new search missed the lowest heap, by 2.0 eV.", "doubts": ["Some of these results are doubtful; see the notes after them."], "energies_eV": {"heaped less flat, for the whole cluster (positive if flat is lower)": {"PBEsol": 0.44, "RPBE": 0.1}, "binding per atom, against lone adatoms": {"PBEsol": 0.43, "r²SCAN+rVV10": 0.6, "RPBE": 0.27}, "binding of the last atom, against a lone adatom": {"PBEsol": 0.33, "r²SCAN+rVV10": 0.66, "RPBE": 0.01}, "energy per atom over the bulk metal": {"PBEsol": -0.05, "r²SCAN+rVV10": -0.19, "RPBE": -0.03}, "binding per atom, against free atoms": {"PBEsol": 1.63, "r²SCAN+rVV10": 1.88, "RPBE": 0.78}, "binding against two clusters, of 4 and 2 atoms": {"PBEsol": -0.48, "r²SCAN+rVV10": -0.11, "RPBE": -0.74}, "binding against two clusters, of 3 and 3 atoms": {"PBEsol": -0.15, "r²SCAN+rVV10": 0.49, "RPBE": -0.51}}, "agreement_on_the_sign": {"heaped less flat, for the whole cluster (positive if flat is lower)": "all 2 methods agree", "binding per atom, against lone adatoms": "all 3 methods agree"}, "changes_of_form": ["In r²SCAN+rVV10 the heaped cluster became flat."], "structures_in_PBEsol": {"surface_cell_ang": [[11.25, 0.0], [-4.16, 10.45]], "flat": {"shape": "planar", "raised_atoms": 0, "distances_between_neighbours_ang": [2.48, 2.51, 2.51, 2.96, 2.96, 2.97, 2.97], "each_atom's_nearest_in_the_slab_ang": ["O 1.88", "O 1.88", "O 1.88", "O 1.88", "O 1.88", "O 1.88"], "heights_over_the_clean_slab's_highest_atom_but_H_ang": [0.91, 0.91, 0.88, 0.88, 0.88, 0.88], "largest_move_of_a_slab_atom_but_H_ang": 0.25, "bader_charge_e": 3.4, "atoms'_Hirshfeld_moments_muB": [0.0, 0.0, 0.0, 0.0, 0.0, 0.0], "moment_of_the_cell_muB": 0.0, "work_function_eV": 3.81, "binding_within_the_cluster_lifted_off_and_frozen_eV": 0.64, "binding_of_that_frozen_cluster_to_the_slab_eV": 9.16, "distance_to_its_periodic_image_ang": 5.1, "atoms_from_its_middle_ang": ["Zn 0.69 1.03 0.02", "Zn -0.70 -1.03 0.02", "Zn -3.16 0.63 -0.01", "Zn -1.75 2.70 -0.01", "Zn 3.16 -0.63 -0.01", "Zn 1.75 -2.70 -0.01"], "nearest_slab_atoms_ang": ["O 4.24 0.74 -0.71", "O 0.88 -4.21 -0.71", "O -0.88 4.21 -0.71", "O -4.23 -0.74 -0.71", "O -1.66 -2.45 -0.73", "O 1.66 2.45 -0.73", "Ru 2.62 -1.77 -2.19", "Ru -2.61 1.77 -2.19", "O 0.62 -1.89 -2.14", "O 1.99 0.13 -2.14", "O -1.98 -0.13 -2.14", "O -0.61 1.89 -2.14", "Ru 0.00 0.00 -2.22", "O -3.23 3.66 -2.05", "O 4.60 -1.64 -2.05", "O -4.60 1.64 -2.05", "O 3.23 -3.66 -2.05", "Ru -0.49 -3.48 -2.03", "Ru 3.05 1.74 -2.02", "Ru -3.05 -1.74 -2.03", "Ru 0.49 3.48 -2.03", "Ru 5.63 0.00 -2.01", "Ru -2.08 5.23 -2.01"]}, "heaped": {"shape": "three-dimensional", "raised_atoms": 1, "distances_between_neighbours_ang": [2.37, 2.38, 2.43, 2.43, 2.64, 2.69, 2.77, 2.92, 2.95], "each_atom's_nearest_in_the_slab_ang": ["O 1.98", "O 1.88", "O 1.90", "O 1.88", "O 1.93", "O 3.80"], "heights_over_the_clean_slab's_highest_atom_but_H_ang": [0.99, 1.09, 1.03, 1.1, 1.11, 2.42], "largest_move_of_a_slab_atom_but_H_ang": 0.2, "bader_charge_e": 2.44, "atoms'_Hirshfeld_moments_muB": [0.0, 0.0, 0.0, 0.0, 0.0, 0.0], "moment_of_the_cell_muB": 3.2, "work_function_eV": 4.4, "binding_within_the_cluster_lifted_off_and_frozen_eV": 1.49, "binding_of_that_frozen_cluster_to_the_slab_eV": 7.88, "distance_to_its_periodic_image_ang": 5.2, "atoms_from_its_middle_ang": ["Zn -2.22 2.87 -0.30", "Zn -1.43 -1.10 -0.20", "Zn 0.77 -2.55 -0.26", "Zn 2.37 -0.08 -0.19", "Zn 0.04 1.43 -0.18", "Zn 0.47 -0.58 1.13"], "nearest_slab_atoms_ang": ["O 3.60 1.00 -1.10", "O -2.52 -2.33 -1.12", "O 0.13 -4.07 -1.21", "O 0.98 2.75 -1.23", "O -1.55 4.50 -1.20", "O -1.32 2.10 -2.52", "O -0.14 -1.68 -2.46", "O 1.26 0.35 -2.47", "Ru -3.31 1.96 -2.50", "Ru 1.86 -1.54 -2.47", "Ru -0.71 0.21 -2.51", "O -2.69 0.10 -2.40", "O 2.49 -3.43 -2.41", "O -3.91 3.85 -2.44", "O 3.82 -1.42 -2.42", "Ru 2.36 1.94 -2.43", "Ru -1.25 -3.26 -2.43", "Ru -0.24 3.71 -2.46", "Ru -3.78 -1.52 -2.41", "Ru 1.37 -5.02 -2.43", "Ru 4.90 0.22 -2.40"]}}, "lone_adatom": {"binding_against_the_free_atom_eV": {"PBEsol": 1.2, "r²SCAN+rVV10": 1.27, "RPBE": 0.5}, "in_PBEsol": {"each_atom's_nearest_in_the_slab_ang": ["O 1.94"], "heights_over_the_clean_slab's_highest_atom_but_H_ang": [0.94], "largest_move_of_a_slab_atom_but_H_ang": 0.22, "bader_charge_e": 0.55, "atoms'_Hirshfeld_moments_muB": [0.0], "moment_of_the_cell_muB": 4.5, "work_function_eV": 5.07}}, "free_atom's_unpaired_electrons": {"PBEsol": 0.0, "r²SCAN+rVV10": 0.0, "RPBE": 0.0}, "bulk_metal_cohesive_energy_eV": {"PBEsol": 1.58, "r²SCAN+rVV10": 1.69, "RPBE": 0.74}, "clean_slab_in_PBEsol": {"work_function_eV": 5.39}, "other_runs": "Those of the lone adatom, the clean slab and the other references are in this pair's record of two atoms, and each smaller cluster's in its own.", "notes_on_the_results": {"doubts": ["The clean slab is magnetic in PBEsol, r²SCAN+rVV10 and RPBE, which may be an artefact, and the energies there include whatever of that magnetism the metal quenches."]}, "run_times": ["relaxations with a learned potential, and not DFT, 5 runs (114 atoms): 1 to 44 s each on one shared H100.", "search for a cluster's structures on the learned potential PET-MAD-S v1.6.0 (114 atoms): 651 s on 8 vCPUs (Intel Xeon).", "search for a cluster's structures on the learned potential PET-OMat-S v1.0.0 (114 atoms): 531 s on 8 vCPUs (Intel Xeon).", "PBEsol points of a first look at a cluster, in the DFT code, 9 runs (114 atoms): 13 to 15 s each on one H100.", "PBEsol points of a first look at a cluster (first steps chosen on PET-MAD-S v1.6.0, corrected to them), in the DFT code, 6 runs (114 atoms): 23 to 34 s each on one H100.", "PBEsol points of a first look at a cluster (first steps chosen on PET-OMat-S v1.0.0, corrected to them), in the DFT code, 6 runs (114 atoms): 23 to 41 s each on one H100.", "PBEsol points that relax a cluster (first steps chosen on PET-OMat-S v1.0.0, corrected to them), in the DFT code, 3 runs (114 atoms): 26 to 27 s each on one H100.", "PBEsol points that relax a cluster (first steps chosen on PET-MAD-S v1.6.0, corrected to them), in the DFT code (114 atoms): 18 s on one H100.", "PBEsol points that relax a cluster, in the DFT code (114 atoms): 33 s on one H100.", "PBEsol points that relax a cluster, with the search for lower states (first steps chosen on PET-OMat-S v1.0.0, corrected to them), in the DFT code, 2 runs (114 atoms): 51 to 88 s each on one H100.", "PBEsol points that relax a cluster, with the search for lower states (first steps chosen on PET-MAD-S v1.6.0, corrected to them), in the DFT code (114 atoms): 89 s on one H100.", "PBEsol points that relax a cluster, with the search for lower states, in the DFT code (114 atoms): 69 s on one H100.", "r²SCAN+rVV10 points that relax a cluster, with the search for lower states (first steps chosen on PET-MAD-S v1.6.0, corrected to them), in the DFT code (114 atoms): 73 s on one H100.", "RPBE points that relax a cluster, with the search for lower states (first steps chosen on PET-MAD-S v1.6.0, corrected to them), in the DFT code (114 atoms): 54 s on one H100.", "PBEsol single points of a cluster lifted off its slab, with the search for lower states, in the DFT code, 2 runs (6 atoms): 8 to 12 s each on one H100.", "r²SCAN+rVV10 points that relax a cluster, with the search for lower states (first steps chosen on PET-OMat-S v1.0.0, corrected to them), in the DFT code (114 atoms): 94 s on one H100.", "RPBE points that relax a cluster, with the search for lower states (first steps chosen on PET-OMat-S v1.0.0, corrected to them), in the DFT code (114 atoms): 168 s on one H100."]}